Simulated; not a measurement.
{"formula": "Rh4Si3P", "space_group": "Pm", "property": "electric field gradients and quadrupole couplings", "method": {"name": "r²SCAN", "program": "dft", "known_error": "In our tests on 74 crystals, 83 quadrupole couplings of various elements lay typically 10% from the measured ones, and within 25% four times in five, though small ones can be far off."}, "notes": ["The gradients are for atoms at rest. Vzz is the tensor's principal value of largest size. A site's number counts its element's sites in the structure's order."], "caution": "Some of these results are doubtful; see the notes after them.", "structure": {"cell": {"a": 5.459, "b": 3.292, "c": 6.153, "beta": 90.25}, "sites": [["Rh", "1a", 0, 0, 0], ["Rh", "1a", 0.5056, 0, 0.9137], ["Rh", "1b", 0.5114, 0.5, 0.5137], ["Rh", "1b", 1.0071, 0.5, 0.4117], ["Si", "1a", 0.1965, 0, 0.6372], ["Si", "1a", 0.6853, 0, 0.277], ["Si", "1b", 0.3271, 0.5, 0.1437], ["P", "1b", 0.8289, 0.5, 0.7765]], "relaxed_in": "r²SCAN", "starting_structure": "a guess, made by putting other elements into a known structure and scaling its cell"}, "values": {"sites": {"Rh1": {"Vzz_1e21_V_per_m2": 8.36, "asymmetry": 0.45}, "Rh2": {"Vzz_1e21_V_per_m2": -6.0, "asymmetry": 0.99}, "Rh3": {"Vzz_1e21_V_per_m2": -5.26, "asymmetry": 0.9}, "Rh4": {"Vzz_1e21_V_per_m2": 4.8, "asymmetry": 0.6}, "Si1": {"Vzz_1e21_V_per_m2": -3.91, "asymmetry": 0.28}, "Si2": {"Vzz_1e21_V_per_m2": -3.13, "asymmetry": 0.19}, "Si3": {"Vzz_1e21_V_per_m2": -3.42, "asymmetry": 0.12}, "P": {"Vzz_1e21_V_per_m2": -4.46, "asymmetry": 0.3, "Vzz_axis": "at 45° to its shortest bond (to Rh)"}}}, "ground_state": {"method": "r²SCAN", "program": "dft", "energy_above_hull_meV_per_atom": 0, "magnetic_order": "none"}, "notes_on_the_results": {"notes": ["By Löwdin's projections, P's p orbital along the axis of Vzz holds 1.21 electrons, and the two across it 1.10 each on average. These counts move charge from anions to cations, so they compare only between sites with like neighbours, and to about 0.03 electron. In our tests an imbalance of under 0.2 electron followed the gradient poorly.", "At Rh1, Rh2, Rh3, Rh4, Si1, Si2 and Si3, a coarser mesh of k-points may change the gradient by up to a quarter, or by 0.04 × 10²¹ V/m² where it is small.", "Where the asymmetry is near 1, Vzz's sign and axis say little."]}, "run_times": {"this_property": ["r²SCAN single point with electric field gradients, 2 runs (8 atoms): 26 s (1,680 k-points) and 54 s (3,564 k-points) on 16 vCPUs (AMD EPYC).", "r²SCAN single point (8 atoms, 792 k-points): 18 s on 16 vCPUs (AMD EPYC).", "Together these used 26 vCPU-minutes."]}}